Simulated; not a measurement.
{"formula": "Ti4InGe7", "space_group": "I-4m2", "property": "orbital make-up of the electronic states", "method": {"name": "r²SCAN, with Löwdin's projections of the states", "program": "our DFT code", "known_error": "In our tests on 61 crystals, our DFT code and VASP agreed within 0.05 eV on a centre and 1 point on a share nine times in ten, but another choice of orbitals often changes a share by 10 to 60% of itself, and typically moves a centre by 0.1 eV, or by 0.3 for an early metal's d and 0.7 for a metal's p."}, "notes": ["Our DFT code projects the states on free atoms' orbitals, made orthogonal by Löwdin's method, and our own script averages over energy, so counts and shares are approximate.", "A shell's centre is the mean energy of the middle 80% of its filled states, over all its element's atoms, and its marks are the means around their 10% and 90% points. Its count includes its share of the bonds, so a formally empty shell has one too.", "Energies are from the Fermi level, and states are counted down to −17 eV. A shell may have gaps between its marks, so its centre is a mean and needn't be a level. Weight in a distant band can pull a mark far out, and the centre too.", "Densities of states are of both spins, and are converged to about 5%, except beside narrow peaks and in dips. Those at the Fermi level are averaged over about 0.1 eV, so beside a steep edge they take in its tail.", "The rest of the states lies in shells that aren't named, such as most elements' outer s, or in no orbital, as between the atoms. Most metals' empty p shells aren't projected on, so their neighbours' counts and shares take in part of that weight.", "These states are calculated without spin–orbit coupling, which would split In 5p."], "structure": {"cell": {"a": 3.721, "c": 28.746}, "sites": [["Ti", "4e", 0, 0, 0.1787], ["Ti", "4f", 0, 0.5, 0.0777], ["In", "2a", 0, 0, 0], ["Ge", "2b", 0, 0, 0.5], ["Ge", "2c", 0, 0.5, 0.25], ["Ge", "2d", 0, 0.5, 0.75], ["Ge", "4e", 0, 0, 0.3436], ["Ge", "4f", 0, 0.5, 0.5941]], "relaxed_in": "r²SCAN", "starting_structure": "a guess, made by putting other elements into another crystal's structure, and relaxing or resizing it with learned potentials"}, "values": {"filled_shells": {"Ti 3d": {"electrons_per_atom": 3.0, "centre_eV": -1.94, "lower_mark_eV": -5.7, "upper_mark_eV": -0.4}, "In 5s": {"electrons_per_atom": 1.0, "centre_eV": -6.45, "lower_mark_eV": -11.4, "upper_mark_eV": -2.3}, "In 5p": {"electrons_per_atom": 2.1, "centre_eV": -4.87, "lower_mark_eV": -10.9, "upper_mark_eV": -1.0}, "Ge 4s": {"electrons_per_atom": 1.4, "centre_eV": -8.91, "lower_mark_eV": -12.0, "upper_mark_eV": -3.7}, "Ge 4p": {"electrons_per_atom": 2.8, "centre_eV": -3.86, "lower_mark_eV": -9.0, "upper_mark_eV": -1.4}}, "states_at_the_fermi_level_per_eV_per_atom": 0.26, "mean_states_per_eV_per_atom_in_ranges_from_the_fermi_level": {"−1.5 to 0 eV": 0.46, "−0.3 to 0 eV": 0.33, "0 to 0.3 eV": 0.22, "0 to 1.5 eV": 0.61}, "shares_at_the_fermi_level_percent": {"Ti 3d": 76, "Ge 4p": 18, "In 5p": 2, "Ge 4s": 2, "the rest": 3}, "states_at_the_fermi_level_per_eV_per_atom_of_its_element": {"Ti 3d": 0.58, "In 5s": 0.007, "In 5p": 0.063, "Ge 4s": 0.007, "Ge 4p": 0.077}}, "ground_state": {"method": "r²SCAN", "program": "our DFT code", "energy_above_hull_meV_per_atom": 78, "magnetic_order": "none"}, "notes_on_the_results": {"notes": ["Within 1.5 eV of the Fermi level the density of states, per eV and atom and averaged over about 0.1 eV, is highest (1.24) at the upper end of that range. Within 1.5 eV of the Fermi level it is lowest (0.22) at +0.25 eV."]}, "run_times": {"this_property": ["Our DFT code, r²SCAN single point with density of states (12 atoms, 10×10×10 k-mesh, 18×18×18 k-mesh for the density of states): 87 s on 16 vCPUs (AMD EPYC)."]}}